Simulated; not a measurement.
{"reaction": "MoO2Br2 + HCHO → Mo(HCOO)(OH)Br2", "what": "[3+2] addition in the gas: the H–HCO bond of HCHO splits between two oxo ligands, which reduces the Mo.", "abbreviations": {"HCOO": "formate"}, "about": "One reaction of two uncharged molecules in the gas. The first is a precursor for atomic layer or chemical vapour deposition, a fragment of one or the product of its earlier exchanges, and the other a co-reactant, etchant, by-product or radical that it may meet. Such reactions run where doses overlap, and are only analogues of those on a surface. The reaction was listed by rule, so the same pair may react faster in another way, and its molecules may never have been made. Each is taken as a monomer, though some, such as BH3 and many of Al's, dimerise. Formulas show which atoms are joined, and no multiple bonds.", "method": {"program": "PySCF 2.15.1, in Gaussian basis sets with density fitting. Elements beyond Kr have scalar-relativistic core potentials, and lighter ones no relativity.", "search": "The learned potential OrbMol-v2 searched each molecule's shapes, conformers and spins. It sought the path from random guesses with the bonds half made, and by drawing the free molecules together, and followed each saddle down on both sides. Isomers of one complex are taken to interconvert freely.", "structures": "The lowest few forms of each molecule and the lowest path's saddles were relaxed in ωB97X-D3(BJ), in def2-TZVP with def2-SVP on C and H. So were that path's intermediates, and the reactants' complex and the deepest one where the potential binds them by over 34 kJ/mol, in one whole spin. That functional also gave the harmonic vibrations (by finite differences), the dipoles, the Mayer bond orders and the Hirshfeld charges, whose free atoms are spherical, spin-restricted Hartree–Fock ones.", "energies": "Single points on those structures in def2-TZVPD, with no counterpoise correction. ωB97M-V is the main method, and each molecule has the spin that is lowest in it. Open shells are unrestricted, and so is a singlet saddle, pair's complex or molecule with a partly filled d shell, where ωB97X-D3(BJ) finds that lower. Those states were tested for stability only in that functional, from which the others start. The d⁰ molecules of Cr, Ru and Os were tested too, unless a doubt says otherwise, but are taken as open shells only where all four functionals prefer that by 8 kJ/mol or more, since exact exchange favours it. Other singlet molecules are restricted and untested. r²SCAN has no exact exchange, and usually puts barriers too low. Spin–orbit coupling is left out, but for the levels of free O, OH and halogen atoms, which are from separate first-order PBE0 runs in our DFT code.", "CCSD(T)": "On restricted Hartree–Fock orbitals with a frozen core, in def2-TZVPP, plus MP2's change on going to def2-QZVPP. It isn't extrapolated to a complete basis. Transition metals' outer s and p shells, and the d shells of Ga to Br and In to I, are correlated in these valence bases with no counterpoise correction, which overbinds their saddles and complexes (by up to 26 kJ/mol, or 39%, in a few tests in MP2).", "thermal_terms": "Ideal gases at 1 bar, of rigid rotors with unscaled harmonic vibrations, each in one conformer. The entropy of modes under about 100 cm⁻¹ is damped by Grimme's formula. All the methods share these terms.", "rates": "Transition-state theory from the free reactants over each saddle, with Eckart's tunnelling. That is in series with their meeting, as hard spheres 5 Å across, and with the products' parting, by detailed balance with such a meeting (or for a single product, with its falling apart at kT/h). They're forward rates, in the limit of high pressure, with any complex in a steady state. An error of 10 kJ/mol changes one eightfold at 300 °C. The shared entropies' error can be tenfold too, and isn't in the spread."}, "known_errors": ["Against measurements on small molecules, ωB97M-V missed three of our five marks. Its reaction enthalpies are off by 7 kJ/mol on average (8%) in 27 cases with no transition metal, which passed, and by 20 (24%) in 14 with one, which missed. Its 16 rates of abstraction are off threefold on average, which passed. Its 12 other rates are off twentyfold, and their changes between like cases by 106%, which missed. The worst are its only two of transition metals: Ti(NMe2)4 with NH3 is ten million times too slow, for no known reason, and Fe(CO)4 with H2, which changes spin, 20,000 times too fast. Its 20 activation energies are off by 7 kJ/mol (42%), which missed. In that order CCSD(T), which lacks that Ti case, is off by 6%, 16%, elevenfold, eightfold and 21%. Four more cases have no calculated rate. Nearly all the rates are of silanes and germanes, and none is of Mo, W, Ru, Rh or Ir, nor of an exchange between centres, a silylation, an addition to an oxo or a transfer of O.", "In 47 random cases with a rate, most of them small, a separate search from other random starts gave one over ten times higher in 1 (2%), by 300,000 times, and over ten times lower in 2.", "DFT refines only the potential's lowest saddle for a stage, unless that fails. "], "molecules": {"MoO2Br2": {"spin": "singlet", "charges_e": ["Mo +0.83"], "dipole_D": 1.25, "symmetry_number": 2}, "HCHO": {"spin": "singlet", "reacting_bonds": ["H–C 1.12 Å, order 0.94"], "dipole_D": 2.44, "symmetry_number": 2}, "Mo(HCOO)(OH)Br2": {"spin": "triplet", "other_spins_over_it_kJ_mol": {"singlet, as one determinant that mixes spins (⟨S²⟩ is 1.00 in ωB97M-V), so the pure spin's gap can be twice this": {"ωB97M-V": 35.8, "PW6B95-D3(BJ)": 33.3, "PBE0-D3(BJ)": 36.5, "r²SCAN-D4": 42.7}}, "reacting_bonds": ["H–O 0.97 Å, order 0.94", "C–O 1.24 Å, order 1.52"], "charges_e": ["Mo +0.68", "C +0.20"], "dipole_D": 4.07, "symmetry_number": 1}}, "the_parted_bond_in_the_product": "H–C 3.49 Å, order 0.00", "reaction_enthalpy_at_298_K_kJ_mol": {"ωB97M-V": -71.5, "PW6B95-D3(BJ)": -52.1, "PBE0-D3(BJ)": -58.4, "r²SCAN-D4": -20.2, "CCSD(T)": -9.6, "range": "61.9 kJ/mol, 146% of their mean size", "signs": "agree"}, "of_which_zero_point_kJ_mol": 11.0, "reaction_entropy_at_298_K_J_mol_K": -142.5, "ωB97M-V_reaction_free_energy_at_1_bar_kJ_mol": {"100 °C": -17.9, "200 °C": -3.2, "300 °C": 11.4, "400 °C": 25.8}, "paths": [{"whole_spin": "singlet", "tries": 192, "path": "The lowest found. A lower one may exist.", "stages": [{"saddle_between": "the reactants' complex and an intermediate that of the reacting bonds has only the old H–C and the new C–O, by descents in DFT", "imaginary_mode_cm-1": "427i", "enthalpy_over_the_free_reactants_at_298_K_kJ_mol": {"ωB97M-V": 74.3, "PW6B95-D3(BJ)": 70.5, "PBE0-D3(BJ)": 64.4, "r²SCAN-D4": 53.0, "CCSD(T)": 76.5, "range": "23.5 kJ/mol, 35% of their mean size", "signs": "agree"}, "of_which_zero_point_kJ_mol": 8.3, "entropy_at_298_K_J_mol_K": -165.1, "parting": ["H–C 1.11 Å, order 0.92"], "forming": ["H–O 3.12 Å, order 0.00", "C–O 1.86 Å, order 0.37"], "other_bonds_between_the_two": ["Mo–O 2.14 Å, order 0.54"], "charge_on_the_first_reactants_atoms_e": -0.04, "structure_Å": "Mo 0.00 0.00 0.00; Br -1.47 1.72 0.90; Br -1.88 -1.25 -0.80; O 0.74 0.47 -1.40; O 0.95 -1.25 0.76; C 2.11 0.05 1.42; H 2.19 -0.38 2.43; H 2.94 -0.16 0.72; O 1.37 1.08 1.23"}, {"saddle_between": "an intermediate that of the reacting bonds has only the old H–C and the new C–O and the product, by descents in DFT", "imaginary_mode_cm-1": "1697i", "enthalpy_over_the_free_reactants_at_298_K_kJ_mol": {"ωB97M-V": 207.4, "PW6B95-D3(BJ)": 189.0, "PBE0-D3(BJ)": 179.8, "r²SCAN-D4": 169.2, "CCSD(T)": 198.6, "range": "38.2 kJ/mol, 20% of their mean size", "signs": "agree"}, "of_which_zero_point_kJ_mol": 3.4, "entropy_at_298_K_J_mol_K": -187.7, "parting": ["H–C 1.47 Å, order 0.48"], "forming": ["H–O 1.32 Å, order 0.44", "C–O 1.33 Å, order 1.04"], "other_bonds_between_the_two": ["Mo–C 2.37 Å, order 0.20", "Mo–O 1.98 Å, order 0.87"], "charge_on_the_first_reactants_atoms_e": 0.0, "structure_Å": "Mo 0.00 0.00 0.00; Br -0.90 -0.26 -2.19; Br -1.78 0.02 1.58; O 1.66 -0.86 -0.64; O 1.04 1.38 0.14; C 2.20 -0.70 0.57; H 3.16 -1.16 0.82; H 2.17 0.77 0.45; O 1.18 -0.71 1.42"}], "lowest_complexes_found": [{"what": "the reactants' complex", "enthalpy_over_the_free_reactants_at_298_K_kJ_mol": {"ωB97M-V": -31.8, "PW6B95-D3(BJ)": -28.2, "PBE0-D3(BJ)": -27.0, "r²SCAN-D4": -30.0, "range": "4.8 kJ/mol, 16% of their mean size", "signs": "agree"}, "entropy_at_298_K_J_mol_K": -145.8, "parting": ["H–C 1.11 Å, order 0.93"], "forming": ["H–O 2.43 Å, order 0.00", "C–O 4.98 Å, order 0.00"], "other_bonds_between_the_two": ["Mo–O 2.56 Å, order 0.20"], "charge_on_the_first_reactants_atoms_e": -0.13}, {"what": "an intermediate that of the reacting bonds has only the old H–C and the new C–O", "enthalpy_over_the_free_reactants_at_298_K_kJ_mol": {"ωB97M-V": 12.8, "PW6B95-D3(BJ)": 4.0, "PBE0-D3(BJ)": -7.7, "r²SCAN-D4": -12.7, "range": "25.5 kJ/mol, 274% of their mean size", "signs": "differ"}, "entropy_at_298_K_J_mol_K": -169.3, "parting": ["H–C 1.10 Å, order 0.93"], "forming": ["H–O 3.87 Å, order 0.00", "C–O 1.42 Å, order 0.85"], "other_bonds_between_the_two": ["Mo–O 1.96 Å, order 0.91"], "charge_on_the_first_reactants_atoms_e": 0.1}]}, {"whole_spin": "triplet", "tries": 192, "path": "The lowest found. A lower one may exist.", "stages": [{"saddle_between": "the reactants' complex and an intermediate that of the reacting bonds has only the old H–C and the new C–O, by descents in DFT", "imaginary_mode_cm-1": "333i", "enthalpy_over_the_free_reactants_at_298_K_kJ_mol": {"ωB97M-V": 217.5, "PW6B95-D3(BJ)": 214.9, "PBE0-D3(BJ)": 211.1, "r²SCAN-D4": 211.9, "CCSD(T)": 249.4, "range": "38.3 kJ/mol, 17% of their mean size", "signs": "agree"}, "of_which_zero_point_kJ_mol": 4.7, "entropy_at_298_K_J_mol_K": -146.5, "parting": ["H–C 1.10 Å, order 0.92"], "forming": ["H–O 4.42 Å, order 0.00", "C–O 2.00 Å, order 0.31"], "other_bonds_between_the_two": ["Mo–O 2.11 Å, order 0.48"], "charge_on_the_first_reactants_atoms_e": -0.13, "spin_on_them": 1.88, "structure_Å": "Mo 0.00 0.00 0.00; Br -1.02 2.13 -0.58; Br -0.28 -1.01 -2.19; O 1.25 1.38 0.56; O -0.92 -0.70 1.16; C 2.65 0.19 -0.23; H 2.55 0.62 -1.24; H 3.56 0.44 0.34; O 1.94 -0.80 0.14"}, {"saddle_between": "an intermediate that of the reacting bonds has only the old H–C and the new C–O and the product, by descents in DFT", "imaginary_mode_cm-1": "2140i", "enthalpy_over_the_free_reactants_at_298_K_kJ_mol": {"ωB97M-V": 234.7, "PW6B95-D3(BJ)": 223.5, "PBE0-D3(BJ)": 202.7, "r²SCAN-D4": 208.3, "CCSD(T)": 274.1, "range": "71.4 kJ/mol, 31% of their mean size", "signs": "agree"}, "of_which_zero_point_kJ_mol": -6.4, "entropy_at_298_K_J_mol_K": -150.3, "parting": ["H–C 1.34 Å, order 0.52"], "forming": ["H–O 1.38 Å, order 0.30", "C–O 1.42 Å, order 0.83"], "other_bonds_between_the_two": ["Mo–C 2.82 Å, order 0.12"], "charge_on_the_first_reactants_atoms_e": -0.1, "spin_on_them": 1.27, "structure_Å": "Mo 0.00 0.00 0.00; Br -1.64 1.71 -0.30; Br 0.47 -1.38 -1.89; O 1.59 0.80 0.53; O -0.02 -0.76 1.54; C 1.94 0.76 1.90; H 1.06 -0.21 2.18; H 1.46 1.60 2.46; O 3.08 0.37 2.24"}]}], "rates": {"whole_spin": "singlet", "°C": [100, 200, 300, 400], "log10_rate_constant_cm3_per_molecule_and_s": {"ωB97M-V": [-43.9, -38.4, -34.5, -31.7], "PW6B95-D3(BJ)": [-41.4, -36.3, -32.8, -30.2], "PBE0-D3(BJ)": [-40.1, -35.3, -31.9, -29.5], "r²SCAN-D4": [-38.6, -34.1, -31.0, -28.7], "CCSD(T)": [-42.7, -37.4, -33.7, -31.0], "range": [5.3, 4.3, 3.5, 3.0]}, "ωB97M-V_log10_chance_per_collision": [-34.5, -29.0, -25.2, -22.4], "ωB97M-V_limited_at_300_°C_by": "a saddle", "ωB97M-V_tunnelling_factor_at_the_highest_saddle": [23.0, 4.3, 2.4, 1.9]}, "doubts": ["A single product has to lose its energy in collisions, so at a reactor's low pressure the rate can be far lower, or the product may fall apart in another way.", "Some of these results are doubtful; see the notes after them."], "notes_on_the_results": {"doubts": ["The rate is the singlet path's, which the products in their lowest spins can reach only by a change of spin. That crossing wasn't calculated, and can make it far slower, unless they can first form in that spin at little cost."]}, "run_times": ["search over shapes, conformers and spins, with the learned potential OrbMol-v2, 3 runs (4 to 9 atoms): 11 to 66 s each on 4 vCPUs (AMD EPYC).", "ωB97X-D3(BJ) relaxations and vibrations, and single points in four functionals, in PySCF (5 atoms): 280 s on 8 vCPUs (AMD EPYC).", "ωB97X-D3(BJ) relaxations and vibrations, and single points in four functionals, in PySCF (4 atoms): 22 s on 4 vCPUs (AMD EPYC).", "ωB97X-D3(BJ) relaxations and vibrations, and single points in four functionals, in PySCF (9 atoms): 4,208 s on 16 vCPUs (AMD EPYC).", "search for a reaction's path, with the learned potential OrbMol-v2, 4 runs (9 atoms): 157 to 338 s each on 16 vCPUs (AMD EPYC).", "ωB97X-D3(BJ) saddle search and vibrations, and single points in four functionals, in PySCF, 4 runs (9 atoms): 1,925 to 3,607 s each on 8 vCPUs (AMD EPYC).", "ωB97X-D3(BJ) relaxation of a complex, its vibrations, and single points in four functionals, in PySCF, 2 runs (9 atoms): 1,095 to 1,129 s each on 8 vCPUs (AMD EPYC).", "CCSD(T) in a triple-zeta basis, and MP2 in that and a quadruple-zeta one, in PySCF, 2 runs (9 atoms): 2,324 to 3,050 s each on 16 vCPUs (AMD EPYC).", "CCSD(T) in a triple-zeta basis, and MP2 in that and a quadruple-zeta one, in PySCF, 3 runs (9 atoms): 9,162 to 11,576 s each on 32 vCPUs (AMD EPYC, Intel Xeon).", "CCSD(T) in a triple-zeta basis, and MP2 in that and a quadruple-zeta one, in PySCF (5 atoms): 796 s on 8 vCPUs (AMD EPYC).", "CCSD(T) in a triple-zeta basis, and MP2 in that and a quadruple-zeta one, in PySCF (4 atoms): 10 s on 4 vCPUs (AMD EPYC)."]}